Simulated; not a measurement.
{"formula": "Y2ZnRhO6", "space_group": "P2_1/c", "property": "Bader charges", "method": {"name": "r²SCAN, with Bader's analysis of the density", "program": "our DFT code", "known_error": "In our tests on over 100 crystals, our DFT code's and VASP's mean charges of an element differed by 0.01 e in the median, and by about 0.3 e at most, in perchlorates, where our DFT code's match a calculation with all the electrons."}, "notes": ["A Bader charge is not an oxidation state: in a salt it's usually smaller, and in an alloy it also counts how the atoms share the space.", "Our own script averages the atoms' charges, and gives any maximum of the density on a bond between two like atoms of a non-metal or metalloid to those atoms.", "The remaining notes are on the crystal's structure and ground state.", "r²SCAN can choose the wrong magnetic order, or give one to a crystal that really has none."], "caution": "The crystal's structure or ground state is in some doubt; see the notes after the results.", "values": {"mean_charges_e": {"Y": 2.25, "Zn": 1.37, "Rh": 1.55, "O": -1.24}, "mean_basin_volumes_Å3": {"Y": 12.0, "Zn": 8.2, "Rh": 10.7, "O": 11.9}}, "structure": {"cell": {"a": 5.297, "b": 5.68, "c": 9.204, "beta": 124.44}, "sites": [["Y", "4e", 0.2215, 0.0775, 0.747], ["Zn", "2a", 0, 0, 0], ["Rh", "2d", 0.5, 0, 0.5], ["O", "4e", 0.1266, 0.1917, 0.44], ["O", "4e", 0.2603, 0.7022, 0.4373], ["O", "4e", 0.3765, 0.0428, 0.2546]], "relaxed_in": "r²SCAN", "starting_structure": "a guess, made by putting other elements into another crystal's structure, and relaxing or resizing it with learned potentials"}, "ground_state": {"method": "r²SCAN", "program": "our DFT code", "energy_above_hull_meV_per_atom": 39, "magnetic_order": "antiferromagnetic"}, "notes_on_the_results": {"notes": ["The remaining notes are on the crystal's structure and ground state.", "Without a U, the gap in r²SCAN of a compound with moments on an open d shell can be several times too narrow.", "The ground state leaves out spin–orbit coupling, which is strong on Rh, and can change or remove the moments, and with them the order and any gap."]}, "run_times": {"this_property": ["Our DFT code, r²SCAN single point with Bader charges (40 atoms, 210 k-points, spin-polarised): 2.2 min on 16 vCPUs (AMD EPYC)."]}}